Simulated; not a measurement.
{"series": "Adsorption of PH3 on rutile SnO₂(110)", "what_changes": "how the surface is ended", "about": "These values are gathered from the members' own records, and the series may have further members that aren't given here. A pair of members is compared in the methods that have both. The methods disagree on it if two put it in opposite orders, each by more than any stated margin, and it's otherwise too close to tell if one is within that margin. Signs are counted likewise. A percentage is null where the mean size is within the margin. Agreement between methods doesn't show that they're right.", "quantities": [{"quantity": "adsorption energy, in eV", "methods_and_checks": ["Plane-wave PAW DFT, with one adsorbate in a periodic slab's cell. A learned potential proposed the poses, r²SCAN+rVV10 relaxed the best, and the other functionals took its lowest structure, which they relaxed again on metals and left as it was elsewhere, so another form may be lower in them. Each value is for the lowest structure found in which the adsorbate stays whole, counted from the clean slab and the free adsorbate, and is negative for binding. A member that reacted in every start, or in effect in its lowest structure, is missing. Reactions weren't searched for and no barrier was calculated, so a member with no remark on a lower product may be only metastable too. Members can also differ in their cell, as each one's coverage shows, and unlike surfaces in their slab's thickness and in how fully they're ended."], "members": [{"member": "fluorinated rutile SnO₂(110), with 4.7 terminal F and 4.7 bridging F per nm²", "note": "0.8 per nm²; P bonded to the surface's Sn at 2.69 Å; its class is unchecked against measurements; its own record has a doubt", "r²SCAN+rVV10": -0.58, "rev-vdW-DF2": -0.51, "RPBE-D3": -0.34, "HSE06-D3": -0.65, "ωB97M-V": -0.52}, {"member": "hydroxylated rutile SnO₂(110), with 4.7 terminal OH and 4.7 bridging OH per nm²", "note": "0.8 per nm²; no bond to the surface; its class is unchecked against measurements", "r²SCAN+rVV10": -0.3, "rev-vdW-DF2": -0.29, "RPBE-D3": -0.26, "HSE06-D3": -0.37, "ωB97M-V": -0.28}], "agreement": {"margin": 0.05, "all methods": {"on_each_member's_sign": {"agree": 2, "disagree": 0}, "on_each_pair's_order": {"agree": 1, "disagree": 0}}, "rev-vdW-DF2 against r²SCAN+rVV10": {"on_each_member's_sign": {"agree": 2, "disagree": 0}, "on_each_pair's_order": {"agree": 1, "disagree": 0}, "mean_difference": 0.04, "mean_absolute_difference_as_percent_of_the_mean_size": 9.1, "mean_absolute_difference_in_changes_between_members_as_percent_of_their_mean_size": 21.4}, "RPBE-D3 against r²SCAN+rVV10": {"on_each_member's_sign": {"agree": 2, "disagree": 0}, "on_each_pair's_order": {"agree": 1, "disagree": 0}, "mean_difference": 0.14, "mean_absolute_difference_as_percent_of_the_mean_size": 31.8, "mean_absolute_difference_in_changes_between_members_as_percent_of_their_mean_size": 71.4}, "HSE06-D3 against r²SCAN+rVV10": {"on_each_member's_sign": {"agree": 2, "disagree": 0}, "on_each_pair's_order": {"agree": 1, "disagree": 0}, "mean_difference": -0.07, "mean_absolute_difference_as_percent_of_the_mean_size": 15.9, "mean_absolute_difference_in_changes_between_members_as_percent_of_their_mean_size": 0.0}, "ωB97M-V against r²SCAN+rVV10": {"on_each_member's_sign": {"agree": 2, "disagree": 0}, "on_each_pair's_order": {"agree": 1, "disagree": 0}, "mean_difference": 0.04, "mean_absolute_difference_as_percent_of_the_mean_size": 9.1, "mean_absolute_difference_in_changes_between_members_as_percent_of_their_mean_size": 14.3}}}]}